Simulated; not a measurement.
{"material": "Pm-3m Sr₃BiN(110) on Ia-3 Lu₂O₃(110)", "family": "junctions of semiconductors and insulators", "design": {"substrate": "Lu2O3", "film": "Sr3BiN", "fit": 1}, "method": "One abrupt interface between two stoichiometric slabs in vacuum, at 0 K, with the film strained to the substrate. Indices are on the axes of each space group's standard setting. Each crystal was relaxed beforehand in r²SCAN+rVV10 in VASP. The learned potential PET-MAD ranked its faces and endings, and with D3 chose the arrangement, and but for magnetic metals and some other magnets set the film's thinning and inner displacements and each slab's far face, which DFT holds as they are. r²SCAN+rVV10 in our DFT code (PAW, 480 eV, dipole correction) relaxed up to 6 Å on each side of the interface, and the same atoms of each slab alone, for up to three pairs of endings. The values are those of the pair with the highest work of separation less the cost of its two cuts, which is the potential's less what the bare slabs gain in DFT. Band edges are those of the unstrained bulk crystals in HSE06, plus any spin–orbit shift, lined up by the atoms' potentials in each slab's middle, and followed to the interface along any field there. The spin–orbit shifts of Sr₃BiN are HSE06's own, on that build. They're how far the whole zone's edges move, against the mean potential, when the coupling is turned on. The spin–orbit shifts of Lu₂O₃ are from r²SCAN in VASP.", "check_against_measurements": {"summary": "The valence offsets were compared with published measurements on 103 pairs, whatever face was measured, and the conduction offsets on 40, many of them derived from measured gaps. They were 0.91 and 0.93 eV off (root mean square). Half of the valence offsets were within 0.38 eV, but 19 missed by over 1 eV, and the worst by 3.9 eV. Sorted afterwards, those with a face that is said to be made neutral by a partly filled plane, or with a warning of a field, did no better than predicting no change, and those with a gap of over 6 eV were about 1.2 eV off. The work and the dipole are unchecked. About a fifth of the library was added after this comparison: most of its magnets, ordered alloys and semimetals, every crystal of over 24 atoms, and those with Pr, Nd or a noble gas.", "properties": {"valence offset": {"bar": "missed, with a mean error in a change of 0.92 eV, against a bar of 0.35 and 1.76 for predicting no change", "least_change_taken_as_resolved": "0.95 eV"}, "conduction offset": {"bar": "missed, with a mean error in a change of 0.70 eV, against a bar of 0.35 and 1.42 for predicting no change", "least_change_taken_as_resolved": "0.95 eV"}}}, "known_limit": "Where our DFT code holds a lanthanide's 4f shell in the core, it uses pslibrary's PAW files with an added f projector. That projector was set by agreement with VASP, so a repeat in VASP isn't wholly independent.", "warnings": ["The 4f electrons of Lu are held in the core, as for a trivalent atom, by pslibrary's PAW files with an added f projector that was set by agreement with VASP.", "Only those faces of Lu₂O₃ that have small cells were tried, so it may have one of lower energy.", "Nothing tests how far the two crystals would react in time, or whether this interface could be grown. Other faces, endings or oxygen contents can give very different values."], "caution": "Some of these results are doubtful; see the notes after them.", "substrate": {"formula": "Lu2O3", "space_group": "Ia-3", "lattice_lengths_A": null, "face": "(110)", "cells_in_the_ending": 1, "outer_planes_before_relaxing": "Lu₃O₃, LuO₃ at 0.4 Å, LuO₃ at 1.8 Å, Lu₃O₂ at 2.2 Å", "on_the_relaxed_bare_face": "each element's outermost atom lies at a depth of 0.0 Å for O and 0.1 Å for Lu", "hse06_gap_eV": 5.72, "r2scan_rvv10_gap_without_spin_orbit_coupling_eV": 4.64, "spin_orbit_coupling_included": true, "bare_ionisation_energy_eV": 6.0, "bare_electron_affinity_eV": 0.29}, "film": {"formula": "Sr3BiN", "space_group": "Pm-3m", "lattice_lengths_A": [5.209, 5.209, 5.209], "face": "(110)", "cells_in_the_ending": 1, "outer_planes_before_relaxing": "Sr, SrBiN at 1.8 Å (the cut goes through a plane of Sr₂, and leaves it partly filled, with Sr)", "on_the_relaxed_bare_face": "each element's outermost atom lies at a depth of 0.0 Å for Sr, 1.4 Å for N and 1.6 Å for Bi", "note": "The lattice lengths are the unstrained crystal's, and the bare levels the strained film's.", "hse06_gap_eV": 0.58, "r2scan_rvv10_gap_without_spin_orbit_coupling_eV": 0.55, "spin_orbit_coupling_included": true, "bare_ionisation_energy_eV": 1.67, "bare_electron_affinity_eV": 1.1}, "fit": null, "values": {"valence_offset_eV": 4.42, "conduction_offset_eV": -0.73, "work_of_separation_J_per_m2": 0.95, "shortest_distance_across_A": 2.39, "interface_dipole_eV": 0.08, "alignment": "straddling (type I), with the lower conduction edge in Sr₃BiN and the higher valence edge in Sr₃BiN"}, "standard_errors": {"work_of_separation_J_per_m2": 0.02, "valence_offset_eV": 0.08, "conduction_offset_eV": 0.08, "interface_dipole_eV": 0.03, "shortest_distance_across_A": 0.02}, "definitions": {"valence_offset_eV": "The film's valence edge less the substrate's.", "conduction_offset_eV": "The film's conduction edge less the substrate's.", "work_of_separation_J_per_m2": "The energy to part the interface into two relaxed slabs, with the film still strained.", "shortest_distance_across_A": "The shortest distance between an atom of the substrate and one of the film.", "interface_dipole_eV": "How far joining raises the film's levels against the substrate's, from where a common vacuum level puts them.", "standard_errors": "Rough allowances for tied endings, a field in a slab, charge in r²SCAN's bands or a semimetal's gap on the k-mesh. They aren't statistical, and leave out the method's own error."}, "search": ["the learned potential PET-MAD, with D3's dispersion, relaxed 32 placings of 2 pairs of endings, and has a work of separation of 1.05 J/m² for this one", "Lu₂O₃ ends, before relaxing and in one cell of its face, in Lu₃O₃, LuO₃ at 0.4 Å, LuO₃ at 1.8 Å, Lu₃O₂ at 2.2 Å", "Sr₃BiN ends, before relaxing and in one cell of its face, in Sr, SrBiN at 1.8 Å (the cut goes through a plane of Sr₂, and leaves it partly filled, with Sr)"], "other_endings": ["in the same DFT with Lu₂O₃ ending in LuO₃, Lu₃O₂ at 0.4 Å, O at 0.6 Å, Lu₃O₃ at 2.0 Å, which ranks 0.04 J/m² behind: valence offset +4.57 eV, conduction offset −0.57 eV, dipole +0.03 eV and work of separation 0.91 J/m², with a bare ionisation energy of 6.21 eV for Lu₂O₃ and Sr–O nearest across (its joined cell's furthest atom, of Sr, moved 0.71 Å; less sure, for a field in a slab and states deep in a bare slab's gap)", "another pair of endings ties with the first, in this ranking or in the potential's alone, so its values could have come first"], "bonding": "shortest distance across 2.39 Å (Sr–O, the film's atom first); contacts within 1.17 times their covalent radii and 0.7 Å of both atoms' shortest: Sr–O 5.4 per nm² at 2.39–2.77 Å, Bi–Lu 2.7 per nm² at 3.44–3.52 Å, Sr–Lu 2.7 per nm² at 3.47–3.58 Å", "structure": {"cell_A": [[8.868, 0.0, 0.0], [-2.956, 8.36, 0.0], [0.0, 0.0, 53.76]], "symbols": "O Lu O O Lu Lu O O Lu O Lu O O O Lu Lu O O O Lu O Lu O O Lu Lu O O Lu O Lu O O O Lu Lu O O O Lu O Lu O O Lu Lu O O Lu O Lu O O O Lu Lu O O O Lu O Lu O O Lu Lu O O Lu O Lu O O O Lu Lu O O O Lu O Lu O O Lu Lu O O Lu O Lu O O O Lu Lu O O O Lu Sr Sr Bi N Sr Sr Sr Bi N Sr Sr Sr Bi N Sr Sr Sr Bi N Sr Sr Sr Bi N Sr Sr Sr Bi N Sr Sr Sr Bi N Sr Sr Sr Bi N Sr Sr Sr Bi N Sr Sr Sr Bi N Sr Sr Sr Bi N Sr Sr Sr Bi N Sr", "substrate_atoms": 100, "positions_from_the_learned_potential_A": [[0.83, 4.13, 6.83], [4.18, 0.21, 7.06], [3.72, 2.29, 6.92], [6.44, 5.72, 7.05], [1.49, 2.15, 7.24], [4.46, 6.32, 7.27], [2.37, 6.75, 7.07], [8.2, 1.87, 7.42], [-1.2, 4.03, 7.41], [2.19, 0.01, 7.46], [1.67, 5.17, 8.5], [5.08, 7.59, 8.79], [5.08, 0.77, 8.84], [3.91, 5.05, 8.82], [4.25, 2.89, 8.92], [-1.66, 7.02, 8.83], [6.37, 3.28, 9.08], [2.0, 3.0, 9.11], [-0.44, 5.22, 9.07], [7.23, 1.23, 9.18], [-0.72, 8.26, 10.43], [4.23, 6.41, 10.56], [1.97, 6.21, 10.51], [-0.43, 2.23, 10.71], [-1.47, 4.19, 10.78], [1.47, 8.36, 10.79], [6.36, 6.13, 10.85], [3.94, 2.16, 11.01], [1.69, 1.96, 11.01], [6.63, 0.07, 11.12], [-1.28, 7.18, 12.36], [6.36, 3.13, 12.44], [3.93, 5.41, 12.45], [-0.45, 5.08, 12.52], [1.67, 5.5, 12.6], [7.59, 1.32, 12.6], [1.98, 3.36, 12.68], [0.83, 7.59, 12.76], [0.83, 0.77, 12.77], [4.24, 3.27, 12.84], [3.79, 8.36, 14.09], [7.19, 4.32, 14.17], [-2.25, 6.5, 14.18], [3.66, 1.77, 14.33], [4.43, 6.27, 14.41], [1.48, 2.09, 14.41], [-0.7, 2.41, 14.5], [2.25, 6.04, 14.65], [1.67, 8.22, 14.65], [5.08, 4.18, 14.73], [7.59, 0.91, 15.98], [2.12, 3.41, 16.06], [-0.83, 4.95, 16.07], [0.97, 0.82, 16.15], [-1.67, 7.04, 16.22], [4.24, 2.86, 16.22], [0.45, 7.46, 16.3], [4.94, 7.13, 16.38], [5.46, 1.05, 16.39], [1.28, 5.36, 16.46], [5.21, 4.09, 17.71], [1.28, 2.23, 17.79], [7.9, 2.05, 17.8], [2.51, 6.41, 17.95], [4.43, -0.0, 18.03], [-1.48, 4.18, 18.03], [3.4, 1.95, 18.12], [-1.98, 6.31, 18.27], [4.63, 6.13, 18.27], [0.7, 4.27, 18.35], [4.62, 3.0, 19.63], [0.42, 7.3, 19.72], [0.99, 1.17, 19.71], [5.46, 0.89, 19.81], [7.57, 1.3, 19.81], [1.68, 5.51, 19.81], [4.95, 7.52, 19.99], [6.75, 3.43, 20.06], [3.8, 4.95, 20.05], [-1.69, 7.41, 20.1], [0.8, 4.16, 21.33], [4.22, 0.12, 21.47], [3.63, 2.31, 21.47], [6.63, 5.97, 21.76], [1.47, 2.05, 21.66], [4.41, 6.26, 21.76], [2.26, 6.58, 21.73], [8.14, 1.79, 21.89], [-1.34, 4.01, 21.97], [-0.86, 8.35, 22.16], [1.66, 4.99, 23.06], [5.1, 7.58, 23.57], [5.06, 0.74, 23.33], [3.81, 4.92, 23.36], [4.21, 2.79, 23.56], [-1.65, 6.99, 23.54], [6.32, 3.17, 23.46], [1.89, 2.89, 23.63], [-0.19, 5.49, 23.89], [7.04, 1.14, 23.52], [1.17, 7.94, 46.93], [3.69, 3.03, 45.68], [6.76, 0.85, 45.35], [2.58, 0.67, 45.55], [3.81, 6.08, 43.8], [0.83, 8.18, 43.51], [6.84, 0.8, 41.8], [3.88, 2.89, 41.8], [2.41, 7.07, 41.8], [0.93, 8.11, 39.94], [3.88, 6.02, 39.94], [3.88, 2.89, 38.08], [6.84, 0.8, 38.08], [2.41, 0.8, 38.08], [3.88, 6.02, 36.22], [0.93, 8.11, 36.22], [6.84, 0.8, 34.36], [3.88, 2.89, 34.36], [2.41, 7.07, 34.36], [0.93, 8.11, 32.5], [3.88, 6.02, 32.5], [3.97, 2.83, 30.65], [6.82, 0.8, 30.71], [2.41, 0.81, 30.7], [3.64, 5.92, 28.9], [0.84, 8.1, 28.61], [6.72, 0.88, 27.19], [3.91, 2.94, 27.11], [2.48, 6.93, 26.97], [4.22, 6.03, 25.47], [7.08, 3.76, 46.93], [-2.23, 7.21, 45.68], [0.85, 5.03, 45.35], [5.54, 4.85, 45.55], [0.85, 1.9, 43.8], [6.74, 4.0, 43.51], [0.93, 4.98, 41.8], [-2.03, 7.07, 41.8], [-0.55, 2.89, 41.8], [6.84, 3.93, 39.94], [0.93, 1.84, 39.94], [-2.03, 7.07, 38.08], [0.93, 4.98, 38.08], [5.36, 4.98, 38.08], [0.93, 1.84, 36.22], [6.84, 3.93, 36.22], [0.93, 4.98, 34.36], [-2.03, 7.07, 34.36], [-0.55, 2.89, 34.36], [6.84, 3.93, 32.5], [0.93, 1.84, 32.5], [-2.06, 7.09, 30.61], [0.86, 5.02, 30.76], [5.37, 4.97, 30.69], [0.91, 2.06, 28.98], [6.81, 4.06, 28.64], [0.54, 5.22, 26.42], [-2.08, 7.21, 27.1], [-0.45, 2.78, 27.02], [1.25, 1.8, 25.64]], "relaxed_positions_A": [[0.83, 4.13, 6.83], [4.18, 0.21, 7.06], [3.72, 2.29, 6.92], [6.44, 5.72, 7.05], [1.49, 2.15, 7.24], [4.46, 6.32, 7.27], [2.37, 6.75, 7.07], [8.2, 1.87, 7.42], [-1.2, 4.03, 7.41], [2.19, 0.01, 7.46], [1.67, 5.17, 8.5], [5.08, 7.59, 8.79], [5.08, 0.77, 8.84], [3.91, 5.05, 8.82], [4.25, 2.89, 8.92], [-1.66, 7.02, 8.83], [6.37, 3.28, 9.08], [2.0, 3.0, 9.11], [-0.44, 5.22, 9.07], [7.23, 1.23, 9.18], [-0.72, 8.26, 10.43], [4.23, 6.41, 10.56], [1.97, 6.21, 10.51], [-0.43, 2.23, 10.71], [-1.47, 4.19, 10.78], [1.47, 8.36, 10.79], [6.36, 6.13, 10.85], [3.94, 2.16, 11.01], [1.69, 1.96, 11.01], [6.63, 0.07, 11.12], [-1.28, 7.18, 12.36], [6.36, 3.13, 12.44], [3.93, 5.41, 12.45], [-0.45, 5.08, 12.52], [1.67, 5.5, 12.6], [7.59, 1.32, 12.6], [1.98, 3.36, 12.68], [0.83, 7.59, 12.76], [0.83, 0.77, 12.77], [4.24, 3.27, 12.84], [3.79, 8.36, 14.09], [7.19, 4.32, 14.17], [-2.25, 6.5, 14.18], [3.66, 1.77, 14.33], [4.43, 6.27, 14.41], [1.48, 2.09, 14.41], [-0.7, 2.41, 14.5], [2.25, 6.04, 14.65], [1.67, 8.22, 14.65], [5.08, 4.18, 14.73], [7.59, 0.91, 15.98], [2.12, 3.41, 16.06], [-0.83, 4.95, 16.07], [0.97, 0.82, 16.15], [-1.67, 7.04, 16.22], [4.24, 2.86, 16.22], [0.45, 7.46, 16.3], [4.94, 7.13, 16.38], [5.46, 1.05, 16.39], [1.28, 5.36, 16.46], [5.21, 4.09, 17.71], [1.28, 2.23, 17.79], [7.9, 2.05, 17.8], [2.51, 6.41, 17.95], [4.43, 0.0, 18.03], [-1.48, 4.18, 18.03], [3.4, 1.95, 18.12], [-1.98, 6.31, 18.27], [4.63, 6.13, 18.27], [0.7, 4.27, 18.35], [4.64, 3.01, 19.62], [0.43, 7.32, 19.67], [0.97, 1.19, 19.67], [5.47, 0.9, 19.76], [7.58, 1.32, 19.83], [1.69, 5.52, 19.8], [4.95, 7.54, 19.93], [6.77, 3.44, 20.01], [3.8, 4.97, 20.0], [-1.69, 7.44, 20.09], [0.85, 4.15, 21.27], [4.23, 0.14, 21.42], [3.62, 2.29, 21.38], [6.61, 5.97, 21.64], [1.48, 2.06, 21.62], [4.41, 6.3, 21.71], [2.25, 6.59, 21.66], [8.16, 1.84, 21.88], [-1.3, 4.05, 21.95], [-0.86, 8.34, 22.09], [1.68, 4.99, 23.0], [5.09, 7.61, 23.41], [5.12, 0.8, 23.21], [3.83, 4.9, 23.2], [4.22, 2.81, 23.45], [-1.68, 6.97, 23.44], [6.3, 3.23, 23.35], [1.92, 2.91, 23.54], [-0.29, 5.39, 23.63], [7.07, 1.24, 23.56], [1.14, 7.84, 46.78], [3.66, 2.92, 45.53], [6.73, 0.75, 45.21], [2.56, 0.56, 45.4], [3.78, 5.97, 43.65], [0.8, 8.07, 43.36], [6.81, 0.69, 41.65], [3.86, 2.78, 41.65], [2.38, 6.96, 41.65], [0.9, 8.0, 39.79], [3.86, 5.91, 39.79], [3.86, 2.78, 37.93], [6.81, 0.69, 37.93], [2.38, 0.69, 37.93], [3.86, 5.91, 36.07], [0.9, 8.0, 36.07], [6.81, 0.69, 34.21], [3.86, 2.78, 34.21], [2.38, 6.96, 34.21], [0.9, 8.0, 32.36], [3.86, 5.91, 32.36], [3.94, 2.72, 30.52], [6.8, 0.69, 30.53], [2.38, 0.7, 30.49], [3.61, 5.79, 28.76], [0.8, 8.0, 28.49], [6.71, 0.72, 27.09], [3.96, 2.84, 26.89], [2.47, 6.8, 26.79], [4.24, 5.95, 25.35], [7.05, 3.66, 46.78], [-2.25, 7.1, 45.53], [0.82, 4.93, 45.21], [5.51, 4.74, 45.4], [0.83, 1.79, 43.65], [6.71, 3.89, 43.36], [0.9, 4.87, 41.65], [-2.06, 6.96, 41.65], [-0.58, 2.78, 41.65], [6.81, 3.82, 39.79], [0.9, 1.73, 39.79], [-2.06, 6.96, 37.93], [0.9, 4.87, 37.93], [5.33, 4.87, 37.93], [0.9, 1.73, 36.07], [6.81, 3.82, 36.07], [0.9, 4.87, 34.21], [-2.06, 6.96, 34.21], [-0.58, 2.78, 34.21], [6.81, 3.82, 32.36], [0.9, 1.73, 32.36], [-2.09, 6.99, 30.49], [0.84, 4.9, 30.57], [5.34, 4.86, 30.47], [0.89, 1.94, 28.8], [6.77, 3.95, 28.52], [0.51, 5.06, 26.27], [-2.06, 7.09, 26.94], [-0.45, 2.59, 26.75], [1.32, 1.64, 25.47]], "largest_force_eV_per_A": 0.064}, "notes_on_the_results": {"warnings": ["Alone, the slab of Sr₃BiN has states deep in its gap, as a face that isn't fully reconstructed does. Its bare levels, the dipole and the work may therefore be far from a real surface's, and so may the line-up where the crystals hardly bond.", "The comparison with measurements had no search of the whole zone, and took every spin–orbit shift from r²SCAN, so it doesn't test how the edges of Sr₃BiN are found here."], "why_null": "Values of lattice_lengths_A and fit that aren't known to be sound are left out."}, "run_times": ["structure search with the learned potential PET-MAD and D3 (160 atoms): 331 s on 16 vCPUs (Intel Xeon).", "r²SCAN+rVV10 potentials and edges of a bulk crystal in our DFT code (40 atoms): 13 s on 16 vCPUs (AMD EPYC).", "HSE06 band edges of a bulk crystal in our DFT code (40 atoms): 102 s on 60 vCPUs (AMD EPYC).", "r²SCAN+rVV10 potentials and edges of a bulk crystal in our DFT code (5 atoms): 5 s on 16 vCPUs (AMD EPYC).", "HSE06 band edges of a bulk crystal in our DFT code (5 atoms): 6 s on 16 vCPUs (AMD EPYC).", "r²SCAN+rVV10 relaxation of a slab in our DFT code, 6 runs (60 to 160 atoms): 165 to 4,624 s each on 16 vCPUs (AMD EPYC, Intel Xeon).", "r²SCAN+rVV10 single point of a slab in our DFT code, 5 runs (60 to 160 atoms): 249 to 5,179 s each on 16 vCPUs (AMD EPYC, Intel Xeon).", "HSE06 band edges of Lu₂O₃, at listed points and over the zone, in our DFT code (40 atoms): 25 s on 16 vCPUs (AMD EPYC).", "HSE06 band edges of Sr₃BiN, at listed points and over the zone, in our DFT code (5 atoms): 8 s on 16 vCPUs (AMD EPYC).", "HSE06 band edges of Sr₃BiN over the zone, without and with spin–orbit coupling, each started from r²SCAN, in our DFT code (5 atoms): 65 s on 16 vCPUs (Intel Xeon)."]}